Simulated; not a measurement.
{"subject": "Diffusion of Al in place of Ti, with one Ti vacancy, along the Σ5 (001) twist boundary of TiN (rock salt)", "series": ["Vacancies, alone or with a guest, diffusing along the Σ5 (001) twist boundary of TiN (rock salt), in which the moving element changes", "Diffusion of Al in place of Ti, with one Ti vacancy, along grain boundaries of TiN (rock salt), in which the boundary changes"], "method": "Plane-wave PAW r²SCAN, at a cutoff of 510 eV, with no spin–orbit coupling, zero-point energy, tunnelling or entropy. The periodic cell has 232 sites and one defect, 9.5 Å from its images. Its size is fixed, as are the atoms at its second boundary, 13.0 Å away. The perfect crystal's cell has 128 sites, and meshes that are about as dense. A learned potential proposed the defect's forms and the hops between them, some of several atoms at once, within about 4.5 Å of the boundary. An optimiser of ours then relaxed on r²SCAN's forces the forms that might be lowest, and the forms and saddles of the lowest routes, aiming at 0.03 eV/Å, on 4 k-points and with a Gaussian smearing of 0.25 eV. Those runs had no spin. Hops in which atoms pass from site to site in a ring round the cell were left out. Each relaxed hop was traced from end to end, in steps that move no atom by more than about 1 Å, so a short one may have no points but its ends and its top. No frequencies were calculated. Each energy is a single point on 26 k-points, with a search for lower electronic states, extrapolated from a smearing of 0.15 eV. There the program solves a few k-points and interpolates to the rest, and the search's trials take a coarser mesh. The other methods are such single points on r²SCAN's deciding structures, on 26 k-points, scaled to their own volume of TiN: PBEsol (480 eV, lengths × 0.9931) and RPBE (480 eV, lengths × 1.01). Lengths, charges and moments are r²SCAN's. A route is a chain of hops that carries Al on without end, at least partly along the named direction, and its migration barrier is its highest point over that defect's lowest form. A guest and its vacancy or extra atom travel together, within about half the cell's width, so routes on which they part are left out. Of the host's atoms only Ti was sent from site to site, so forms and routes with antisites weren't sought, though any that turned up count. They could raise or lower the barrier. Each migration barrier counts from the lowest state in its own cell, so where the boundary binds the mover it can have a higher one than the crystal and still carry more.", "known_errors": "In random cases without a gap, a second search, twice as hard and on another potential, changed the easiest direction's value by 0.03 eV on average (2% of the mean value), and by over 0.1 eV in 4 of 32, and the other direction's by 0.02 eV on average (1% of the mean value), and by over 0.1 eV in 3 of 32. In tests, mostly of metals' grain boundaries, a new search in a cell of about twice the area changed the easiest direction's value by 0.15 eV on average (8% of the mean value), and by over 0.1 eV in 7 of 12, and the other direction's by 0.13 eV on average (6% of the mean value), and by over 0.1 eV in 3 of 11. One ordered boundary or interface at 0 K isn't a real one, which is more disordered and has many routes.", "lab_check": "Too few measurements could be compared to pass or fail our migration barriers in conducting compounds. The mean error of r²SCAN was 1.56 eV for 3 loosely measured activation energies of guests in films of TiN (205% of their size, with all of ours too high). Such measurements disagree widely, and a film may have open gaps between its grains.", "clean_boundary": {"method": "r²SCAN", "crystal": "rock salt", "sigma": 5, "disorientation_deg": 36.87, "energy_J_m2": 2.335, "excess_volume_A": 0.51, "roomiest_hole_radius_A": 2.26, "roomiest_hole_radius_in_the_bulk_A": 1.83, "repeat_in_coincidence_cells": 1, "found_by": "A search of 3,110 trials on interatomic potentials, ranked by the learned PET-MAD, varied the grains' slide, the boundary's number of atoms and its repeat, at the crystal's composition. r²SCAN relaxed the lowest candidates, and this is the lowest of those that ended soundly, or the simplest that ties with it.", "parted_faces": "That work of separation is to the faces that its cut leaves. "}, "in_the_perfect_crystal": [{"defect": "Al in place of Ti, with one Ti vacancy", "searched": {"PET-MAD": {"starts": 20, "forms": 4, "paths": 13}, "r²SCAN": {"forms": 4, "paths": 2}}, "forms": [{"form": "A", "Al": {"neighbours_A": {"N": [1.97, 2.03, 2.06, 2.06, 2.06, 2.06]}, "next_atom_beyond_those_A": 2.99, "Voronoi_volume_A3": 8.5, "from_the_nearest_Ti_site_A": 0.01, "Bader_charge_e": 2.54}, "emptiest_Ti_site_before_it_was_emptied": {"neighbours_A": {"N": [2.12, 2.12, 2.12, 2.12, 2.12, 2.12]}, "next_atom_beyond_those_A": 2.99, "Voronoi_volume_A3": 9.5}, "nearest_atom_to_that_site_now_A": 2.17, "Al_to_that_A": 4.24, "over_the_lowest_form_eV": {"r²SCAN": 0.0}}, {"form": "B", "Al": {"neighbours_A": {"N": [2.0, 2.0, 2.05, 2.05, 2.12, 2.13]}, "next_atom_beyond_those_A": 2.91, "Voronoi_volume_A3": 8.7, "from_the_nearest_Ti_site_A": 0.11, "Bader_charge_e": 2.54}, "emptiest_Ti_site_before_it_was_emptied": {"neighbours_A": {"N": [2.12, 2.12, 2.12, 2.12, 2.12, 2.12]}, "next_atom_beyond_those_A": 2.99, "Voronoi_volume_A3": 9.5}, "nearest_atom_to_that_site_now_A": 2.18, "Al_to_that_A": 2.89, "over_the_lowest_form_eV": {"r²SCAN": 0.23}}], "main_hops": [{"hop": 1, "between_forms": ["B", "B"], "atoms_that_move_A": [["Al", 2.78]], "Al_at_the_top": {"neighbours_A": {"N": [1.75, 1.75]}, "next_atom_beyond_those_A": 2.11, "Voronoi_volume_A3": 10.3, "Bader_charge_e": 2.48}, "top_over_its_two_ends_eV": {"r²SCAN": [2.21, 2.21]}, "top_over_the_lowest_form_eV": {"r²SCAN": 2.44}}, {"hop": 2, "between_forms": ["A", "B"], "atoms_that_move_A": [["Ti", 2.84]], "Ti_at_the_top": {"neighbours_A": {"N": [1.87, 1.87, 2.13, 2.14]}, "next_atom_beyond_those_A": 2.47, "Voronoi_volume_A3": 10.9, "Bader_charge_e": 1.81}, "top_over_its_two_ends_eV": {"r²SCAN": [3.81, 3.58]}, "top_over_the_lowest_form_eV": {"r²SCAN": 3.81}}], "lowest_route_in_any_direction": {"hops_in_a_repeat": 6, "repeat_A": 3.0, "highest_hop": 2, "migration_barrier_eV": {"r²SCAN": 3.81, "PBEsol": 3.94, "RPBE": 3.48}}}], "at_the_boundary": [{"defect": "Al in place of Ti, with one Ti vacancy", "searched": {"PET-MAD": {"starts": 214, "forms": 201, "paths": 553}, "r²SCAN": {"forms": 15, "paths": 15}}, "forms": [{"form": "A", "Al": {"height_A": 0.18, "neighbours_A": {"N": [1.84, 1.89, 1.89, 2.1, 2.27]}, "next_atom_beyond_those_A": 2.76, "Voronoi_volume_A3": 9.9, "from_the_nearest_Ti_site_A": 0.07, "Bader_charge_e": 2.5}, "emptiest_Ti_site_before_it_was_emptied": {"height_A": 2.17, "neighbours_A": {"N": [1.98, 2.14, 2.14, 2.14, 2.14]}, "next_atom_beyond_those_A": 2.92, "Voronoi_volume_A3": 11.8}, "nearest_atom_to_that_site_now_A": 2.04, "Al_to_that_A": 5.02, "over_the_lowest_form_eV": {"r²SCAN": 0.0}}, {"form": "B", "Al": {"height_A": 0.31, "neighbours_A": {"N": [1.84, 1.86, 1.92, 1.98]}, "next_atom_beyond_those_A": 2.43, "Voronoi_volume_A3": 10.1, "from_the_nearest_Ti_site_A": 0.14, "Bader_charge_e": 2.5}, "emptiest_Ti_site_before_it_was_emptied": {"height_A": 2.38, "neighbours_A": {"N": [2.01, 2.11, 2.11, 2.11, 2.11]}, "next_atom_beyond_those_A": 2.92, "Voronoi_volume_A3": 11.8}, "nearest_atom_to_that_site_now_A": 2.08, "Al_to_that_A": 3.22, "over_the_lowest_form_eV": {"r²SCAN": 0.04}}, {"form": "C", "Al": {"height_A": 0.06, "neighbours_A": {"N": [1.84, 1.89, 1.89, 2.1, 2.27]}, "next_atom_beyond_those_A": 2.75, "Voronoi_volume_A3": 9.9, "from_the_nearest_Ti_site_A": 0.18, "Bader_charge_e": 2.5}, "emptiest_Ti_site_before_it_was_emptied": {"height_A": 2.38, "neighbours_A": {"N": [2.01, 2.11, 2.11, 2.11, 2.11]}, "next_atom_beyond_those_A": 2.92, "Voronoi_volume_A3": 11.8}, "nearest_atom_to_that_site_now_A": 2.08, "Al_to_that_A": 5.0, "over_the_lowest_form_eV": {"r²SCAN": 0.05}}, {"form": "D", "Al": {"height_A": 0.19, "neighbours_A": {"N": [1.79, 1.88, 1.89, 2.1, 2.29]}, "next_atom_beyond_those_A": 2.73, "Voronoi_volume_A3": 9.8, "from_the_nearest_Ti_site_A": 0.05, "Bader_charge_e": 2.5}, "emptiest_Ti_site_before_it_was_emptied": {"height_A": 0.18, "neighbours_A": {"N": [1.93, 1.97, 2.04, 2.12, 2.28]}, "next_atom_beyond_those_A": 2.76, "Voronoi_volume_A3": 10.9}, "nearest_atom_to_that_site_now_A": 1.97, "Al_to_that_A": 3.76, "over_the_lowest_form_eV": {"r²SCAN": 0.59}}, {"form": "E", "Al": {"height_A": 0.1, "neighbours_A": {"N": [1.83, 1.89, 1.9, 2.16, 2.2]}, "next_atom_beyond_those_A": 2.72, "Voronoi_volume_A3": 9.9, "from_the_nearest_Ti_site_A": 0.12, "Bader_charge_e": 2.5}, "emptiest_Ti_site_before_it_was_emptied": {"height_A": 0.18, "neighbours_A": {"N": [1.93, 1.97, 2.04, 2.12, 2.28]}, "next_atom_beyond_those_A": 2.76, "Voronoi_volume_A3": 10.9}, "nearest_atom_to_that_site_now_A": 1.98, "Al_to_that_A": 3.66, "over_the_lowest_form_eV": {"r²SCAN": 0.66}}], "main_hops": [{"hop": 1, "between_forms": ["one that isn't listed", "one that isn't listed"], "atoms_that_move_A": [["Al", 3.65]], "Al_at_the_top": {"height_A": 0.0, "neighbours_A": {"N": [1.85, 1.95]}, "next_atom_beyond_those_A": 2.58, "Voronoi_volume_A3": 12.5, "Bader_charge_e": 1.46}, "top_over_the_lowest_form_eV": {"r²SCAN": 2.13}}, {"hop": 2, "between_forms": ["E", "D"], "atoms_that_move_A": [["Al", 3.67]], "Al_at_the_top": {"height_A": 0.24, "neighbours_A": {"N": [1.86, 1.95]}, "next_atom_beyond_those_A": 2.58, "Voronoi_volume_A3": 12.4, "Bader_charge_e": 1.47}, "top_over_its_two_ends_eV": {"r²SCAN": [1.51, 1.58]}, "top_over_the_lowest_form_eV": {"r²SCAN": 2.17}}], "lowest_route_along_[310]": {"hops_in_a_repeat": 21, "repeat_A": {"[310]": 6.69, "[-130]": 0.0}, "highest_hop": 2, "migration_barrier_eV": {"r²SCAN": 2.17, "PBEsol": 2.04, "RPBE": 1.95}}, "lowest_route_along_[-130]": {"hops_in_a_repeat": 21, "repeat_A": {"[310]": 0.0, "[-130]": 6.69}, "highest_hop": 2, "migration_barrier_eV": {"r²SCAN": 2.17, "PBEsol": 2.04, "RPBE": 1.95}}}], "result": {"in the perfect crystal": {"migration_barrier_eV": {"r²SCAN": 3.81, "PBEsol": 3.94, "RPBE": 3.48}}, "along [310]": {"migration_barrier_eV": {"r²SCAN": 2.17, "PBEsol": 2.04, "RPBE": 1.95}}, "along [-130]": {"migration_barrier_eV": {"r²SCAN": 2.17, "PBEsol": 2.04, "RPBE": 1.95}}, "segregation_energy_eV_negative_if_bound": {"r²SCAN": -1.18, "PBEsol": -1.22, "RPBE": -1.14}, "easiest_top_over_the_lowest_state_in_the_perfect_crystal_eV": {"r²SCAN": 0.99, "PBEsol": 0.82, "RPBE": 0.81}, "easiest_direction_less_the_perfect_crystal_eV": {"r²SCAN": -1.64, "PBEsol": -1.9, "RPBE": -1.53}, "agreement": "The methods agree on the sign. In r²SCAN, PBEsol and RPBE the migration barrier is lower along the boundary. They span 0.37 eV, or 19% of the largest.", "with_the_segregation_energy_counted": {"about": "That difference plus the segregation energy is the change in the activation energy of the flux that this defect carries, while it's dilute and in equilibrium with the perfect crystal. A strongly bound one soon fills its sites, and then gains less. Another defect may carry more.", "easiest_direction_less_the_perfect_crystal_eV": {"r²SCAN": -2.82, "PBEsol": -3.12, "RPBE": -2.67}, "agreement": "The methods agree on the sign. In r²SCAN, PBEsol and RPBE that flux has a lower activation energy along the boundary. They span 0.45 eV, or 14% of the largest."}, "log10_rates": {"about": "The common logarithm of (kT/h) exp(−E/kT), per second, with that migration barrier as E. The prefactor is assumed, and entropies and correlation are left out, so it may be off by a few powers of ten. It's for a defect that is already there.", "at_100_C": {"easiest direction": {"r²SCAN": -16.4, "PBEsol": -14.7, "RPBE": -13.4, "spread": 3.0}, "perfect crystal": {"r²SCAN": -38.6, "PBEsol": -40.3, "RPBE": -34.1, "spread": 6.2}}, "at_400_C": {"easiest direction": {"r²SCAN": -3.1, "PBEsol": -2.1, "RPBE": -1.5, "spread": 1.6}, "perfect crystal": {"r²SCAN": -15.4, "PBEsol": -16.4, "RPBE": -12.9, "spread": 3.5}}}}, "structures": {"of": "Al in place of Ti, with one Ti vacancy, at the boundary, relaxed in r²SCAN", "cell_A": [[6.6917, 6.6917, 0.0], [-6.6917, 6.6917, 0.0], [0.0, 0.0, 25.5647]], "boundary_at_z_A": 12.78, "symbols": "N N N N N N N N Ti Ti Ti Ti Ti Ti Ti Ti N N N N N N N N N N N N N N N N N N N N N N N N N N N N N N N N N N N N N N N N N N N N N N N N N N N N N N N N N N N N N N N N N N N N N N N N N N N N N N N N N N N N N N N N N N N N N N N N N N N N N N N N N N N N Ti Ti Ti Ti Ti Ti Ti Ti Ti Ti Ti Ti Ti Ti Ti Ti Ti Ti Ti Ti Ti Ti Ti Ti Ti Ti Ti Ti Ti Ti Ti Ti Ti Ti Ti Ti Ti Ti Ti Ti Ti Ti Ti Ti Ti Ti Ti Ti Ti Ti Ti Ti Ti Ti Ti Ti Ti Ti Ti Ti Ti Ti Ti Ti Ti Ti Ti Ti Ti Ti Ti Ti Ti Ti Ti Ti Ti Ti Ti Ti Ti Ti Ti Ti Ti Ti Ti Ti Ti Ti Ti Ti Ti Ti Ti Ti Ti Ti Ti Ti Ti Ti Ti Ti Ti Ti Al", "lowest_form_A": [[5.81, 4.45, 25.47], [4.45, 0.88, 25.47], [2.24, 5.81, 25.47], [0.88, 2.24, 25.47], [5.81, 11.14, 25.47], [4.45, 7.57, 25.47], [2.24, 12.5, 25.47], [0.88, 8.94, 25.47], [2.42, 1.08, 25.5], [5.61, 2.42, 25.5], [1.08, 4.27, 25.5], [4.27, 5.61, 25.5], [2.42, 7.77, 25.5], [5.61, 9.11, 25.5], [1.08, 10.96, 25.5], [4.27, 12.3, 25.5], [5.35, 2.67, 2.03], [4.02, 5.35, 2.03], [1.34, 4.02, 2.03], [2.67, 1.34, 2.03], [0.0, -0.0, 2.1], [3.35, 3.34, 4.16], [0.67, 2.01, 4.16], [4.68, 0.67, 4.16], [6.02, 4.68, 4.16], [2.01, 6.02, 4.16], [0.0, -0.0, 6.28], [1.34, 4.02, 6.28], [5.36, 2.67, 6.28], [2.67, 1.34, 6.28], [4.02, 5.35, 6.27], [6.02, 4.68, 8.4], [2.02, 6.02, 8.4], [0.68, 2.01, 8.4], [4.68, 0.67, 8.41], [3.35, 3.34, 8.4], [-0.01, -0.0, 10.48], [1.35, 4.02, 10.53], [2.67, 1.34, 10.53], [5.35, 2.66, 10.53], [4.03, 5.36, 10.54], [0.92, 2.29, 12.65], [2.42, 5.69, 12.68], [4.4, 0.93, 12.66], [5.66, 4.43, 12.66], [2.04, 0.66, 14.81], [0.75, 4.58, 14.79], [4.65, 6.04, 14.82], [5.94, 2.14, 14.79], [3.35, 3.36, 14.82], [-0.0, 0.0, 16.93], [5.34, 4.01, 16.93], [2.67, 5.36, 16.92], [1.35, 2.68, 16.93], [4.02, 1.32, 16.91], [3.34, 3.35, 19.03], [2.01, 0.67, 19.04], [4.68, 6.02, 19.05], [6.02, 2.0, 19.03], [0.67, 4.69, 19.03], [1.34, 2.67, 21.16], [4.02, 1.34, 21.16], [5.35, 4.02, 21.16], [2.67, 5.36, 21.16], [-0.0, 0.0, 21.16], [3.34, 3.35, 23.23], [4.67, 6.0, 23.29], [5.99, 2.02, 23.29], [2.02, 0.7, 23.29], [0.7, 4.67, 23.29], [5.35, 9.36, 2.03], [4.02, 12.04, 2.03], [1.34, 10.71, 2.03], [2.67, 8.03, 2.03], [0.0, 6.69, 2.1], [3.35, 10.04, 4.16], [0.68, 8.7, 4.16], [4.68, 7.36, 4.16], [6.02, 11.37, 4.16], [2.01, 12.71, 4.16], [0.0, 6.69, 6.28], [1.34, 10.71, 6.28], [5.36, 9.36, 6.28], [2.67, 8.03, 6.28], [4.02, 12.04, 6.28], [6.02, 11.37, 8.41], [2.01, 12.71, 8.4], [0.68, 8.7, 8.41], [4.68, 7.37, 8.4], [3.35, 10.04, 8.41], [0.0, 6.69, 10.49], [1.33, 10.71, 10.53], [2.67, 8.03, 10.54], [5.35, 9.36, 10.53], [4.02, 12.04, 10.53], [0.94, 8.96, 12.66], [2.27, 12.44, 12.66], [4.44, 7.55, 12.64], [5.78, 11.1, 12.66], [2.13, 7.43, 14.79], [0.66, 11.34, 14.8], [4.56, 12.64, 14.79], [6.02, 8.74, 14.81], [3.34, 10.04, 14.83], [-0.0, 6.69, 16.99], [5.36, 10.72, 16.92], [2.68, 12.03, 16.93], [1.32, 9.36, 16.91], [4.01, 8.04, 16.93], [3.34, 10.04, 19.03], [2.0, 7.36, 19.03], [4.68, 12.71, 19.03], [6.02, 8.7, 19.05], [0.67, 11.37, 19.04], [1.33, 9.36, 21.16], [4.02, 8.03, 21.16], [5.35, 10.71, 21.16], [2.67, 12.05, 21.16], [-0.0, 6.69, 21.19], [3.34, 10.04, 23.23], [4.67, 12.69, 23.29], [6.0, 8.71, 23.29], [2.02, 7.39, 23.29], [0.7, 11.36, 23.29], [6.02, 4.71, 2.03], [1.99, 6.02, 2.03], [4.71, 0.67, 2.03], [0.68, 1.98, 2.04], [3.35, 3.34, 2.14], [1.33, 4.03, 4.14], [5.37, 2.66, 4.14], [4.03, 5.36, 4.13], [2.66, 1.32, 4.13], [0.0, 0.0, 4.2], [4.68, 0.66, 6.28], [2.01, 6.02, 6.29], [3.35, 3.34, 6.29], [6.03, 4.68, 6.29], [0.67, 2.01, 6.28], [0.01, 0.0, 8.37], [5.37, 2.64, 8.41], [1.32, 4.03, 8.41], [2.66, 1.32, 8.43], [4.04, 5.37, 8.4], [3.35, 3.35, 10.37], [0.69, 2.0, 10.52], [4.71, 0.68, 10.54], [1.99, 6.0, 10.5], [6.01, 4.68, 10.49], [1.03, 4.3, 12.7], [5.67, 2.38, 12.7], [2.39, 1.03, 12.63], [5.34, 4.14, 14.85], [4.12, 1.25, 14.8], [2.58, 5.42, 14.83], [1.33, 2.56, 14.84], [-0.01, 0.01, 14.97], [3.34, 3.34, 16.89], [2.05, 0.67, 16.92], [6.01, 1.96, 16.85], [0.68, 4.74, 16.86], [4.64, 6.02, 16.94], [1.34, 2.67, 19.03], [5.35, 4.02, 19.02], [0.0, 0.0, 19.05], [2.66, 5.36, 19.02], [4.03, 1.33, 19.03], [4.66, 6.0, 21.17], [0.7, 4.66, 21.18], [5.99, 2.03, 21.18], [2.03, 0.7, 21.16], [3.34, 3.35, 21.18], [-0.0, 0.0, 23.14], [1.31, 2.62, 23.26], [2.62, 5.38, 23.27], [4.07, 1.32, 23.26], [5.37, 4.07, 23.27], [6.02, 11.4, 2.03], [1.99, 12.71, 2.03], [4.71, 7.37, 2.03], [0.68, 8.67, 2.03], [3.35, 10.04, 2.14], [1.33, 10.72, 4.13], [5.36, 9.35, 4.13], [4.03, 12.06, 4.14], [2.66, 8.02, 4.13], [0.0, 6.69, 4.2], [4.68, 7.36, 6.3], [2.01, 12.72, 6.28], [3.34, 10.04, 6.28], [6.03, 11.37, 6.28], [0.67, 8.7, 6.28], [0.0, 6.69, 8.37], [5.37, 9.36, 8.42], [1.32, 10.72, 8.43], [2.65, 8.02, 8.42], [4.04, 12.06, 8.42], [3.34, 10.04, 10.41], [0.69, 8.68, 10.55], [4.7, 7.39, 10.48], [1.99, 12.69, 10.52], [6.01, 11.39, 10.54], [4.3, 12.35, 12.69], [1.0, 11.01, 12.64], [5.64, 9.08, 12.62], [2.42, 7.68, 12.7], [5.45, 10.82, 14.81], [4.13, 8.04, 14.88], [2.56, 12.03, 14.84], [1.25, 9.25, 14.78], [3.34, 10.04, 16.88], [1.95, 7.37, 16.85], [6.02, 8.75, 16.93], [0.67, 11.33, 16.92], [4.74, 12.71, 16.86], [1.32, 9.35, 19.04], [5.36, 10.72, 19.03], [-0.0, 6.69, 19.12], [2.67, 12.04, 19.03], [4.02, 8.03, 19.02], [4.66, 12.69, 21.17], [0.69, 11.35, 21.17], [6.0, 8.72, 21.17], [2.03, 7.39, 21.18], [3.34, 10.04, 21.18], [-0.0, 6.69, 23.15], [1.32, 9.32, 23.26], [2.62, 12.07, 23.26], [4.07, 8.01, 23.27], [5.37, 10.76, 23.26], [4.31, 5.67, 12.6]], "top_of_the_easiest_route_A": [[5.81, 4.45, 25.47], [4.45, 0.88, 25.47], [2.24, 5.81, 25.47], [0.88, 2.24, 25.47], [5.81, 11.14, 25.47], [4.45, 7.57, 25.47], [2.24, 12.5, 25.47], [0.88, 8.94, 25.47], [2.42, 1.08, 25.5], [5.61, 2.42, 25.5], [1.08, 4.27, 25.5], [4.27, 5.61, 25.5], [2.42, 7.77, 25.5], [5.61, 9.11, 25.5], [1.08, 10.96, 25.5], [4.27, 12.3, 25.5], [5.32, 2.68, 2.03], [4.0, 5.35, 2.04], [1.32, 4.03, 2.03], [2.65, 1.35, 2.03], [-0.02, 0.01, 2.1], [3.31, 3.36, 4.15], [0.64, 2.02, 4.16], [4.64, 0.69, 4.16], [5.98, 4.69, 4.16], [1.97, 6.03, 4.15], [-0.06, 0.02, 6.3], [1.28, 4.03, 6.26], [5.3, 2.69, 6.27], [2.62, 1.35, 6.27], [3.96, 5.37, 6.26], [5.94, 4.71, 8.43], [1.94, 6.04, 8.38], [0.6, 2.03, 8.42], [4.61, 0.7, 8.39], [3.27, 3.36, 8.39], [-0.17, 0.05, 10.64], [1.24, 4.04, 10.52], [2.57, 1.33, 10.52], [5.29, 2.68, 10.53], [3.92, 5.36, 10.42], [1.06, 2.32, 12.7], [2.1, 5.79, 12.59], [4.28, 1.07, 12.68], [5.65, 4.33, 12.68], [2.11, 0.64, 14.84], [0.78, 4.63, 14.78], [4.8, 6.01, 14.9], [6.08, 1.99, 14.78], [3.44, 3.35, 14.82], [0.09, -0.03, 17.01], [5.44, 4.0, 16.93], [2.76, 5.33, 16.89], [1.42, 2.65, 16.94], [4.11, 1.32, 16.92], [3.42, 3.33, 19.05], [2.08, 0.65, 19.06], [4.75, 6.0, 19.08], [6.09, 1.98, 19.04], [0.74, 4.66, 19.04], [1.39, 2.66, 21.17], [4.08, 1.32, 21.16], [5.41, 4.0, 21.17], [2.73, 5.34, 21.16], [0.06, -0.02, 21.19], [3.39, 3.33, 23.24], [4.71, 5.98, 23.3], [6.03, 2.0, 23.29], [2.06, 0.69, 23.3], [0.73, 4.66, 23.3], [5.32, 9.37, 2.03], [4.0, 12.05, 2.03], [1.32, 10.72, 2.04], [2.65, 8.04, 2.03], [-0.02, 6.7, 2.1], [3.3, 10.05, 4.15], [0.64, 8.72, 4.16], [4.64, 7.38, 4.15], [5.98, 11.38, 4.15], [1.97, 12.72, 4.16], [-0.05, 6.71, 6.28], [1.28, 10.73, 6.28], [5.3, 9.38, 6.25], [2.62, 8.05, 6.27], [3.96, 12.06, 6.26], [5.95, 11.4, 8.38], [1.93, 12.73, 8.42], [0.61, 8.73, 8.4], [4.6, 7.39, 8.4], [3.27, 10.06, 8.39], [-0.07, 6.72, 10.46], [1.24, 10.77, 10.54], [2.59, 8.03, 10.53], [5.27, 9.4, 10.4], [3.98, 12.09, 10.49], [1.07, 9.08, 12.67], [2.55, 12.18, 12.72], [4.44, 7.7, 12.63], [5.75, 11.14, 12.59], [2.14, 7.36, 14.78], [0.77, 11.33, 14.84], [4.78, 12.66, 14.79], [6.13, 8.65, 14.92], [3.46, 9.98, 14.82], [0.09, 6.66, 16.9], [5.44, 10.68, 16.9], [2.76, 12.01, 16.94], [1.42, 9.33, 16.92], [4.12, 8.0, 16.93], [3.42, 10.01, 19.05], [2.08, 7.34, 19.04], [4.76, 12.69, 19.04], [6.09, 8.68, 19.08], [0.74, 11.35, 19.06], [1.39, 9.34, 21.16], [4.07, 8.01, 21.17], [5.41, 10.69, 21.16], [2.73, 12.03, 21.17], [0.06, 6.67, 21.16], [3.39, 10.02, 23.24], [4.71, 12.68, 23.29], [6.03, 8.7, 23.3], [2.06, 7.38, 23.29], [0.73, 11.34, 23.3], [5.99, 4.71, 2.02], [1.96, 6.02, 2.03], [4.68, 0.68, 2.03], [0.66, 1.99, 2.02], [3.32, 3.35, 2.14], [1.29, 4.05, 4.12], [5.33, 2.67, 4.13], [4.0, 5.38, 4.15], [2.62, 1.33, 4.14], [-0.04, 0.01, 4.18], [4.63, 0.69, 6.28], [1.96, 6.04, 6.27], [3.29, 3.36, 6.28], [5.97, 4.7, 6.29], [0.62, 2.02, 6.3], [-0.1, 0.02, 8.44], [5.31, 2.69, 8.42], [1.25, 4.05, 8.4], [2.58, 1.33, 8.4], [3.96, 5.39, 8.36], [3.25, 3.36, 10.37], [0.63, 2.1, 10.55], [4.6, 0.76, 10.49], [1.93, 5.97, 10.53], [5.79, 4.66, 10.62], [0.92, 4.25, 12.64], [5.74, 2.38, 12.66], [2.25, 0.87, 12.76], [5.4, 4.1, 14.75], [4.12, 1.35, 14.8], [2.78, 5.36, 14.74], [1.4, 2.62, 14.81], [0.12, -0.04, 15.02], [3.43, 3.34, 16.93], [2.12, 0.67, 16.93], [6.08, 2.0, 16.89], [0.77, 4.63, 16.89], [4.76, 5.99, 16.97], [1.41, 2.66, 19.06], [5.42, 3.99, 19.05], [0.08, -0.03, 19.08], [2.74, 5.33, 19.03], [4.09, 1.31, 19.04], [4.71, 5.98, 21.18], [0.75, 4.65, 21.18], [6.05, 2.01, 21.17], [2.09, 0.68, 21.18], [3.4, 3.33, 21.18], [0.05, -0.01, 23.17], [1.36, 2.62, 23.27], [2.66, 5.36, 23.27], [4.11, 1.3, 23.27], [5.41, 4.06, 23.28], [6.0, 11.4, 2.03], [1.96, 12.72, 2.03], [4.68, 7.38, 2.02], [0.65, 8.68, 2.03], [3.32, 10.05, 2.14], [1.28, 10.74, 4.14], [5.33, 9.36, 4.14], [4.0, 12.07, 4.13], [2.62, 8.03, 4.12], [-0.04, 6.7, 4.2], [4.63, 7.38, 6.28], [1.95, 12.73, 6.3], [3.28, 10.06, 6.28], [5.98, 11.39, 6.27], [0.61, 8.72, 6.28], [-0.07, 6.73, 8.38], [5.3, 9.37, 8.34], [1.23, 10.76, 8.41], [2.59, 8.03, 8.41], [3.98, 12.09, 8.39], [3.31, 10.07, 10.36], [0.69, 8.74, 10.53], [4.51, 7.48, 10.56], [2.01, 12.66, 10.51], [5.89, 11.37, 10.5], [4.44, 12.47, 12.71], [0.97, 11.11, 12.76], [2.49, 7.63, 12.65], [5.45, 10.64, 14.74], [4.22, 7.99, 14.75], [2.76, 11.97, 14.83], [1.41, 9.29, 14.78], [0.12, 6.62, 14.91], [3.44, 9.99, 16.93], [2.12, 7.36, 16.89], [6.09, 8.68, 16.98], [0.78, 11.32, 16.92], [4.76, 12.67, 16.89], [1.4, 9.34, 19.05], [5.43, 10.69, 19.04], [0.07, 6.67, 19.03], [2.75, 12.02, 19.05], [4.08, 8.01, 19.05], [4.72, 12.67, 21.18], [0.75, 11.33, 21.19], [6.05, 8.7, 21.18], [2.08, 7.37, 21.18], [3.4, 10.02, 21.18], [0.04, 6.68, 23.15], [1.36, 9.3, 23.26], [2.66, 12.05, 23.26], [4.11, 7.99, 23.28], [5.41, 10.75, 23.28], [6.15, 7.0, 12.54]]}, "run_times": ["search for forms and paths on the learned potential PET-MAD (231 atoms): 3,627 s on 16 vCPUs (AMD EPYC).", "force constants on the learned potential PET-MAD, from which DFT's optimiser starts, 9 runs (231 atoms): 54 to 375 s each on 8 vCPUs (AMD EPYC, Intel Xeon).", "r²SCAN relaxations of forms, paths and saddles in the DFT code, 11 runs (231 atoms): 14 to 255 s each on one H100.", "search for forms and paths on the learned potential PET-MAD, 10 runs (127 to 231 atoms): 4 to 647 s each on 8 vCPUs (AMD EPYC, Intel Xeon).", "r²SCAN single point, with a search for lower electronic states, in the DFT code, 8 runs (231 to 232 atoms): 56 to 70 s each on one H100.", "PBEsol stresses of the perfect crystal, for its lattice, in the DFT code (2 atoms): 5 s on 16 vCPUs (AMD EPYC).", "PBEsol single point, with a search for lower electronic states, in the DFT code, 5 runs (231 to 232 atoms): 37 to 48 s each on one H100.", "RPBE stresses of the perfect crystal, for its lattice, in the DFT code (2 atoms): 5 s on 16 vCPUs (AMD EPYC).", "RPBE single point, with a search for lower electronic states, in the DFT code, 5 runs (231 to 232 atoms): 36 to 47 s each on one H100.", "r²SCAN relaxations of forms, paths and saddles in the DFT code, 4 runs (127 atoms): 228 to 724 s each on 8 vCPUs (AMD EPYC).", "r²SCAN single point, with a search for lower electronic states, in the DFT code, 4 runs (127 atoms): 30 to 41 s each on one H200.", "PBEsol single point, with a search for lower electronic states, in the DFT code, 2 runs (127 atoms): 25 to 30 s each on one H200.", "RPBE single point, with a search for lower electronic states, in the DFT code, 2 runs (127 atoms): 19 to 24 s each on one H200.", "r²SCAN single point, with a search for lower electronic states, in the DFT code (128 atoms): 316 s on 16 vCPUs (AMD EPYC).", "PBEsol single point, with a search for lower electronic states, in the DFT code (128 atoms): 151 s on 16 vCPUs (AMD EPYC).", "RPBE single point, with a search for lower electronic states, in the DFT code (128 atoms): 141 s on 16 vCPUs (AMD EPYC)."]}